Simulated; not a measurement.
{"material": "Fm-3m HfN(100) on Pmmm KAuO₂(001)", "family": "metals on semiconductors and insulators", "design": {"substrate": "KAuO2", "film": "HfN", "fit": 1}, "method": "One abrupt interface between two stoichiometric slabs in vacuum, at 0 K, with the film strained to the substrate. Indices are on the axes of each space group's standard setting. Each crystal was relaxed beforehand in r²SCAN+rVV10 in VASP. The learned potential PET-MAD ranked its faces and endings, and with D3 chose the arrangement, and but for magnetic metals and some other magnets set the film's thinning and inner displacements and each slab's far face, which DFT holds as they are. r²SCAN+rVV10 in our DFT code (PAW, 480 eV, dipole correction) relaxed up to 6 Å on each side of the interface, and the same atoms of each slab alone, for up to three pairs of endings. The values are those of the pair with the highest work of separation less the cost of its two cuts, which is the potential's less what the bare slabs gain in DFT. Band edges are those of the unstrained bulk crystals in HSE06, plus any spin–orbit shift from r²SCAN in VASP, lined up by the atoms' potentials in each slab's middle, and followed to the interface along any field there.", "check_against_measurements": {"summary": "The barriers were compared with published measurements on 249 pairs, whatever face was measured and with a pair's two barriers related by its measured gap, and were 0.45 eV off for electrons and 0.53 for holes (root mean square), with the largest misses on wide gaps. Their differences between two substrates under one metal beat predicting none, though for electrons only narrowly without the gaps of over 5 eV, but those between two metals on one substrate didn't: they were 0.44 eV off against 0.38, though 70% of those measured at 0.2 eV or more had the right sign. The works were compared with those of 62 pairs, mostly from liquid drops on ceramics or glass and then raised by 28% (the median by which the solid metals' calculated surface energies exceed their liquids' measured surface tensions), and were 0.76 J/m² too high on average, most of all on nitrides, SiC and diamond, and their differences were worse than predicting none (1.04 against 0.54 J/m²). The dipole is unchecked. Where two metals' barriers were calculated to differ by 0.65 eV or more, the measured difference was typically a third of that, so a ranking of metals is the calculation's, and may not hold in real contacts. The 25 electron barriers that were calculated at 0.6 eV or less, with 1.5 eV or more for holes, were 0.5 eV too low on average. About a fifth of the library was added after this comparison: most of its magnets, ordered alloys and semimetals, every crystal of over 24 atoms, and those with Pr, Nd or a noble gas. Eleven electron barriers with those metals, seven of them Cr's, were then 0.77 eV off, or 0.43 without Cr on BN, which was 2.2 eV too low. Three more were stopped unfinished.", "properties": {"electron barrier": {"bar": "missed, with an error in a change of substrate of 0.63 eV, against a bar of 0.40 and 1.31 for predicting no change", "least_change_taken_as_resolved": "0.65 eV"}, "hole barrier": {"bar": "missed, with an error in a change of substrate of 0.80 eV, against a bar of 0.40 and 1.71 for predicting no change", "least_change_taken_as_resolved": "0.8 eV"}}, "failed": {"a barrier's change between two metals on one substrate": "an error of 0.44 eV, against a bar of 0.40 and 0.38 for predicting no change", "work of separation": "an error in a change of 1.04 J/m², against a bar of 0.45 and 0.54 for predicting no change"}}, "known_limit": "Against measurements of liquid metals on crystals with a gap, this method's works of separation did worse than predicting no change. They are those of ideal, clean faces, and can be many times the measured ones, above all on diamond, SiC and nitrides.", "warnings": ["Nothing tests how far the two crystals would react in time, or whether this interface could be grown. Other faces, endings or oxygen contents can give very different values."], "caution": "Some of these results are doubtful; see the notes after them.", "substrate": {"formula": "KAuO2", "space_group": "Pmmm", "lattice_lengths_A": [3.025, 3.519, 5.806], "face": "(001)", "cells_in_the_ending": 2, "outer_planes_before_relaxing": "K, O₂ at 1.6 Å, Au₂ at 2.9 Å", "on_the_relaxed_bare_face": "each element's outermost atom lies at a depth of 0.0 Å for K, 1.2 Å for O and 2.5 Å for Au", "hse06_gap_eV": 2.9, "r2scan_rvv10_gap_without_spin_orbit_coupling_eV": 1.52, "spin_orbit_coupling_included": true, "bare_ionisation_energy_eV": 2.66, "bare_electron_affinity_eV": -0.24}, "film": {"formula": "HfN", "space_group": "Fm-3m", "lattice_lengths_A": [4.514, 4.514, 4.514], "face": "(100)", "cells_in_the_ending": 1, "outer_planes_before_relaxing": "HfN, HfN at 2.3 Å", "on_the_relaxed_bare_face": "each element's outermost atom lies at a depth of 0.0 Å for N and 0.2 Å for Hf", "note": "The lattice lengths are the unstrained crystal's, and the bare levels the strained film's.", "bare_work_function_eV": 2.34}, "fit": "9 cells of HfN(100) on 8 of KAuO₂(001), with [011] along [110], in 85.2 Å² and 236 atoms; the film is strained by −2.6% and −4.6% in the plane and +1.3% along its normal", "values": {"electron_barrier_eV": 1.81, "hole_barrier_eV": 1.09, "work_of_separation_J_per_m2": 0.22, "shortest_distance_across_A": 3.12, "interface_dipole_eV": 0.77}, "standard_errors": {}, "definitions": {"electron_barrier_eV": "The substrate's conduction edge less the Fermi level.", "hole_barrier_eV": "The Fermi level less the substrate's valence edge.", "work_of_separation_J_per_m2": "The energy to part the interface into two relaxed slabs, with the film still strained.", "shortest_distance_across_A": "The shortest distance between an atom of the substrate and one of the film.", "interface_dipole_eV": "How far joining raises the film's levels against the substrate's, from where a common vacuum level puts them."}, "search": ["the learned potential PET-MAD, with D3's dispersion, relaxed 32 placings, and has a work of separation of 0.33 J/m² for this one", "KAuO₂(001) is made neutral by a partly filled outer plane, and ends, before relaxing and in 2 cells of its face, in K, O₂ at 1.6 Å, Au₂ at 2.9 Å", "HfN ends, before relaxing and in one cell of its face, in HfN, HfN at 2.3 Å"], "other_endings": [], "bonding": "shortest distance across 3.12 Å (N–K, the film's atom first); contacts within 1.17 times their covalent radii and 0.7 Å of both atoms' shortest: N–K 1.2 per nm² at 3.12 Å, Hf–K 7.0 per nm² at 3.50–4.09 Å", "structure": {"cell_A": [[-6.05, -7.039, 0.0], [9.075, -3.519, 0.0], [0.0, 0.0, 50.4]], "symbols": "K O O Au Au O O K K O O Au Au O O K K O O Au Au O O K K O O Au Au O O K K O O Au Au O O K K O O Au Au O O K K O O Au Au O O K K O O Au Au O O K K O O Au Au O O K K O O Au Au O O K K O O Au Au O O K K O O Au Au O O K K O O Au Au O O K K O O Au Au O O K K O O Au Au O O K K O O Au Au O O K Hf N Hf N Hf N Hf N Hf N Hf N Hf N Hf N Hf N Hf N Hf N Hf N Hf N Hf N Hf N Hf N Hf N Hf N Hf N Hf N Hf N Hf N Hf N Hf N Hf N Hf N Hf N Hf N Hf N Hf N Hf N Hf N Hf N Hf N Hf N Hf N Hf N Hf N Hf N Hf N Hf N Hf N Hf N Hf N Hf N Hf N Hf N Hf N Hf N Hf N Hf N Hf N Hf N Hf N", "substrate_atoms": 128, "positions_from_the_learned_potential_A": [[-0.01, -7.04, 6.52], [1.51, -5.28, 7.75], [1.51, -1.75, 7.75], [-0.0, -1.81, 9.08], [-0.0, -5.22, 9.08], [1.51, -5.28, 10.41], [1.51, -1.76, 10.41], [0.0, -7.04, 11.98], [0.0, -3.52, 11.98], [1.51, -5.28, 13.55], [1.51, -1.76, 13.55], [-0.0, -1.76, 14.88], [0.0, -5.28, 14.88], [1.51, -5.28, 16.22], [1.51, -1.76, 16.22], [0.0, -7.04, 17.78], [0.0, -3.52, 17.78], [1.51, -5.28, 19.35], [1.51, -1.76, 19.35], [-0.0, -1.76, 20.69], [0.0, -5.28, 20.69], [1.51, -5.28, 22.02], [1.51, -1.76, 22.02], [0.0, -7.04, 23.59], [0.0, -3.52, 23.59], [1.5, -5.28, 25.15], [1.51, -1.76, 25.13], [-0.01, -1.69, 26.46], [-0.01, -5.32, 26.49], [1.51, -5.25, 27.8], [1.51, -1.75, 27.78], [0.0, -3.48, 29.01], [6.04, -7.04, 6.52], [7.56, -5.28, 7.75], [1.51, -8.79, 7.75], [-0.0, -8.85, 9.08], [6.05, -5.22, 9.08], [7.56, -5.28, 10.41], [1.51, -8.8, 10.41], [6.05, -7.04, 11.98], [6.05, -3.52, 11.98], [-1.51, -1.76, 13.55], [1.51, -8.8, 13.55], [0.0, -8.8, 14.88], [6.05, -5.28, 14.88], [-1.51, -1.76, 16.22], [1.51, -8.8, 16.22], [6.05, -7.04, 17.78], [6.05, -3.52, 17.78], [-1.51, -1.76, 19.35], [1.51, -8.8, 19.35], [0.0, -8.8, 20.69], [6.05, -5.28, 20.69], [-1.51, -1.76, 22.02], [1.51, -8.8, 22.02], [6.05, -7.04, 23.59], [6.05, -3.52, 23.59], [7.55, -5.28, 25.14], [1.51, -8.79, 25.14], [-0.01, -8.74, 26.47], [6.04, -5.32, 26.47], [7.56, -5.26, 27.79], [1.5, -8.78, 27.8], [6.04, -3.51, 29.02], [3.02, -3.52, 6.52], [-1.52, -8.8, 7.75], [-1.52, -5.27, 7.75], [-3.03, -5.33, 9.08], [3.02, -1.7, 9.08], [4.53, -1.76, 10.41], [-1.52, -5.28, 10.41], [3.02, -3.52, 11.98], [-3.02, -7.04, 11.98], [4.54, -1.76, 13.55], [-1.51, -5.28, 13.55], [-3.02, -5.28, 14.88], [3.02, -1.76, 14.88], [4.54, -1.76, 16.22], [-1.51, -5.28, 16.22], [3.02, -3.52, 17.78], [-3.02, -7.04, 17.78], [4.54, -1.76, 19.35], [-1.51, -5.28, 19.35], [-3.02, -5.28, 20.69], [3.02, -1.76, 20.69], [4.54, -1.76, 22.02], [-1.51, -5.28, 22.02], [3.02, -3.52, 23.59], [-3.02, -7.04, 23.59], [4.53, -1.77, 25.14], [-1.52, -5.28, 25.16], [-3.03, -5.22, 26.49], [3.02, -1.81, 26.46], [-1.52, -8.79, 27.79], [-1.52, -5.27, 27.82], [-3.04, -7.05, 29.01], [3.02, -10.55, 6.52], [4.53, -8.8, 7.75], [4.53, -5.27, 7.75], [3.02, -5.33, 9.08], [3.02, -8.74, 9.08], [4.53, -8.8, 10.41], [4.53, -5.28, 10.41], [0.0, 0.0, 11.98], [3.02, -7.04, 11.98], [4.54, -8.8, 13.55], [4.54, -5.28, 13.55], [3.02, -5.28, 14.88], [3.02, -8.8, 14.88], [4.54, -8.8, 16.22], [4.54, -5.28, 16.22], [0.0, 0.0, 17.78], [3.02, -7.04, 17.78], [4.54, -8.8, 19.35], [4.54, -5.28, 19.35], [3.02, -5.28, 20.69], [3.02, -8.8, 20.69], [4.54, -8.8, 22.02], [4.54, -5.28, 22.02], [0.0, 0.0, 23.59], [3.02, -7.04, 23.59], [-4.54, -5.28, 25.15], [4.53, -5.28, 25.14], [3.02, -5.22, 26.48], [3.02, -8.84, 26.48], [4.53, -8.79, 27.8], [4.53, -5.27, 27.79], [3.01, -7.02, 29.04], [1.64, -3.85, 43.63], [-0.55, -4.05, 43.88], [-0.55, -4.05, 41.45], [1.63, -3.85, 41.45], [1.63, -3.85, 39.17], [-0.55, -4.05, 39.17], [-0.55, -4.05, 36.86], [1.63, -3.85, 36.91], [1.63, -3.86, 34.62], [-0.55, -4.05, 34.59], [-0.56, -4.06, 32.45], [1.63, -3.86, 32.18], [3.99, -5.81, 43.63], [1.8, -6.0, 43.88], [1.8, -6.0, 41.45], [3.99, -5.81, 41.45], [3.99, -5.81, 39.17], [1.8, -6.0, 39.17], [1.8, -6.0, 36.86], [3.99, -5.81, 36.91], [3.99, -5.81, 34.61], [1.8, -6.01, 34.59], [1.8, -6.0, 32.44], [3.98, -5.82, 32.17], [-2.73, -4.24, 43.63], [4.16, -7.96, 43.88], [4.15, -7.96, 41.45], [-2.74, -4.24, 41.45], [-2.74, -4.24, 39.17], [4.15, -7.96, 39.17], [4.15, -7.96, 36.86], [-2.74, -4.25, 36.91], [-2.74, -4.24, 34.62], [4.15, -7.96, 34.59], [4.16, -7.97, 32.44], [-2.73, -4.25, 32.2], [3.65, -1.51, 43.63], [1.47, -1.7, 43.88], [1.47, -1.7, 41.45], [3.65, -1.51, 41.45], [3.65, -1.51, 39.17], [1.46, -1.7, 39.17], [1.46, -1.7, 36.86], [3.65, -1.51, 36.91], [3.65, -1.51, 34.61], [1.46, -1.7, 34.59], [1.47, -1.7, 32.43], [3.65, -1.5, 32.17], [6.01, -3.46, 43.63], [3.82, -3.66, 43.88], [3.82, -3.66, 41.45], [6.0, -3.46, 41.45], [6.0, -3.46, 39.17], [3.82, -3.66, 39.17], [3.82, -3.66, 36.85], [6.0, -3.46, 36.9], [6.0, -3.46, 34.6], [3.82, -3.66, 34.58], [3.81, -3.66, 32.41], [6.0, -3.46, 32.16], [-0.72, -1.9, 43.63], [6.17, -5.61, 43.88], [6.17, -5.61, 41.45], [-0.72, -1.9, 41.45], [-0.72, -1.9, 39.17], [6.17, -5.61, 39.17], [6.17, -5.61, 36.86], [-0.72, -1.9, 36.91], [-0.72, -1.9, 34.61], [6.17, -5.61, 34.59], [6.17, -5.62, 32.42], [-0.72, -1.9, 32.18], [-0.38, -6.2, 43.63], [-2.57, -6.39, 43.88], [-2.57, -6.4, 41.45], [-0.38, -6.2, 41.45], [-0.38, -6.2, 39.17], [-2.57, -6.39, 39.17], [-2.57, -6.4, 36.86], [-0.38, -6.2, 36.91], [-0.38, -6.2, 34.62], [-2.57, -6.4, 34.59], [-2.56, -6.39, 32.45], [-0.38, -6.2, 32.2], [1.97, -8.15, 43.63], [-0.21, -8.35, 43.88], [-0.22, -8.35, 41.45], [1.97, -8.15, 41.45], [1.97, -8.15, 39.17], [-0.22, -8.35, 39.17], [-0.22, -8.35, 36.86], [1.97, -8.16, 36.91], [1.97, -8.16, 34.61], [-0.22, -8.35, 34.59], [-0.21, -8.35, 32.42], [1.97, -8.15, 32.17], [-4.75, -6.59, 43.63], [8.19, -3.27, 43.88], [8.19, -3.27, 41.45], [-4.75, -6.59, 41.45], [-4.75, -6.59, 39.17], [8.19, -3.27, 39.17], [8.19, -3.27, 36.85], [-4.75, -6.59, 36.91], [-4.76, -6.59, 34.62], [8.19, -3.27, 34.58], [8.19, -3.27, 32.41], [-4.75, -6.59, 32.18]], "relaxed_positions_A": [[-0.01, -7.04, 6.52], [1.51, -5.28, 7.75], [1.51, -1.75, 7.75], [-0.0, -1.81, 9.08], [-0.0, -5.22, 9.08], [1.51, -5.28, 10.41], [1.51, -1.76, 10.41], [0.0, -7.04, 11.98], [0.0, -3.52, 11.98], [1.51, -5.28, 13.55], [1.51, -1.76, 13.55], [0.0, -1.76, 14.88], [0.0, -5.28, 14.88], [1.51, -5.28, 16.22], [1.51, -1.76, 16.22], [0.0, -7.04, 17.78], [0.0, -3.52, 17.78], [1.51, -5.28, 19.35], [1.51, -1.76, 19.35], [0.0, -1.76, 20.69], [0.0, -5.28, 20.69], [1.51, -5.28, 22.02], [1.51, -1.76, 22.02], [0.0, -7.04, 23.59], [0.0, -3.52, 23.59], [1.51, -5.28, 25.17], [1.51, -1.76, 25.16], [-0.0, -1.71, 26.49], [-0.0, -5.32, 26.5], [1.51, -5.27, 27.83], [1.51, -1.75, 27.82], [0.01, -3.5, 29.01], [6.04, -7.04, 6.52], [7.56, -5.28, 7.75], [1.51, -8.79, 7.75], [-0.0, -8.85, 9.08], [6.05, -5.22, 9.08], [7.56, -5.28, 10.41], [1.51, -8.8, 10.41], [6.05, -7.04, 11.98], [6.05, -3.52, 11.98], [-1.51, -1.76, 13.55], [1.51, -8.8, 13.55], [0.0, -8.8, 14.88], [6.05, -5.28, 14.88], [-1.51, -1.76, 16.22], [1.51, -8.8, 16.22], [6.05, -7.04, 17.78], [6.05, -3.52, 17.78], [-1.51, -1.76, 19.35], [1.51, -8.8, 19.35], [0.0, -8.8, 20.69], [6.05, -5.28, 20.69], [-1.51, -1.76, 22.02], [1.51, -8.8, 22.02], [6.05, -7.04, 23.59], [6.05, -3.52, 23.59], [7.56, -5.28, 25.16], [1.51, -8.8, 25.16], [-0.0, -8.75, 26.49], [6.05, -5.32, 26.49], [7.56, -5.27, 27.82], [1.51, -8.79, 27.82], [6.05, -3.51, 29.01], [3.02, -3.52, 6.52], [-1.52, -8.8, 7.75], [-1.52, -5.27, 7.75], [-3.03, -5.33, 9.08], [3.02, -1.7, 9.08], [4.53, -1.76, 10.41], [-1.52, -5.28, 10.41], [3.02, -3.52, 11.98], [-3.02, -7.04, 11.98], [4.54, -1.76, 13.55], [-1.51, -5.28, 13.55], [-3.02, -5.28, 14.88], [3.02, -1.76, 14.88], [4.54, -1.76, 16.22], [-1.51, -5.28, 16.22], [3.02, -3.52, 17.78], [-3.02, -7.04, 17.78], [4.54, -1.76, 19.35], [-1.51, -5.28, 19.35], [-3.02, -5.28, 20.69], [3.02, -1.76, 20.69], [4.54, -1.76, 22.02], [-1.51, -5.28, 22.02], [3.02, -3.52, 23.59], [-3.02, -7.04, 23.59], [4.53, -1.76, 25.16], [-1.51, -5.28, 25.17], [-3.03, -5.23, 26.5], [3.02, -1.8, 26.49], [-1.51, -8.79, 27.82], [-1.52, -5.27, 27.83], [-3.04, -7.04, 29.01], [3.02, -10.55, 6.52], [4.53, -8.8, 7.75], [4.53, -5.27, 7.75], [3.02, -5.33, 9.08], [3.02, -8.74, 9.08], [4.53, -8.8, 10.41], [4.53, -5.28, 10.41], [0.0, 0.0, 11.98], [3.02, -7.04, 11.98], [4.54, -8.8, 13.55], [4.54, -5.28, 13.55], [3.02, -5.28, 14.88], [3.02, -8.8, 14.88], [4.54, -8.8, 16.22], [4.54, -5.28, 16.22], [0.0, 0.0, 17.78], [3.02, -7.04, 17.78], [4.54, -8.8, 19.35], [4.54, -5.28, 19.35], [3.02, -5.28, 20.69], [3.02, -8.8, 20.69], [4.54, -8.8, 22.02], [4.54, -5.28, 22.02], [0.0, 0.0, 23.59], [3.02, -7.04, 23.59], [-4.54, -5.28, 25.17], [4.53, -5.28, 25.16], [3.02, -5.23, 26.49], [3.02, -8.84, 26.49], [4.53, -8.79, 27.82], [4.54, -5.27, 27.82], [3.02, -7.03, 29.01], [1.64, -3.85, 43.61], [-0.55, -4.05, 43.85], [-0.55, -4.05, 41.43], [1.63, -3.85, 41.43], [1.63, -3.85, 39.14], [-0.55, -4.05, 39.14], [-0.55, -4.05, 36.84], [1.63, -3.85, 36.87], [1.64, -3.85, 34.57], [-0.55, -4.05, 34.59], [-0.56, -4.05, 32.42], [1.63, -3.85, 32.17], [3.99, -5.81, 43.61], [1.8, -6.0, 43.85], [1.8, -6.01, 41.43], [3.99, -5.81, 41.43], [3.98, -5.81, 39.14], [1.8, -6.0, 39.14], [1.8, -6.01, 36.84], [3.98, -5.81, 36.87], [3.99, -5.81, 34.56], [1.8, -6.01, 34.57], [1.79, -6.0, 32.39], [3.98, -5.81, 32.16], [-2.73, -4.24, 43.61], [4.16, -7.96, 43.85], [4.15, -7.96, 41.43], [-2.74, -4.25, 41.43], [-2.74, -4.25, 39.14], [4.15, -7.96, 39.14], [4.15, -7.96, 36.84], [-2.74, -4.25, 36.88], [-2.74, -4.24, 34.58], [4.15, -7.96, 34.58], [4.16, -7.97, 32.39], [-2.74, -4.25, 32.2], [3.65, -1.51, 43.61], [1.47, -1.7, 43.85], [1.46, -1.7, 41.43], [3.65, -1.51, 41.43], [3.65, -1.51, 39.14], [1.46, -1.7, 39.14], [1.46, -1.7, 36.84], [3.65, -1.51, 36.87], [3.65, -1.51, 34.56], [1.46, -1.7, 34.57], [1.46, -1.7, 32.38], [3.65, -1.5, 32.16], [6.0, -3.46, 43.61], [3.82, -3.66, 43.85], [3.82, -3.66, 41.43], [6.0, -3.46, 41.43], [6.0, -3.46, 39.14], [3.82, -3.66, 39.14], [3.82, -3.66, 36.84], [6.0, -3.46, 36.86], [6.0, -3.46, 34.54], [3.82, -3.66, 34.56], [3.81, -3.66, 32.36], [6.0, -3.46, 32.13], [-0.72, -1.9, 43.61], [6.17, -5.61, 43.85], [6.17, -5.61, 41.43], [-0.72, -1.9, 41.43], [-0.72, -1.9, 39.14], [6.17, -5.61, 39.14], [6.17, -5.61, 36.84], [-0.72, -1.9, 36.87], [-0.72, -1.9, 34.57], [6.17, -5.61, 34.56], [6.17, -5.62, 32.37], [-0.72, -1.9, 32.16], [-0.38, -6.2, 43.61], [-2.57, -6.4, 43.85], [-2.57, -6.4, 41.43], [-0.38, -6.2, 41.43], [-0.38, -6.2, 39.14], [-2.57, -6.4, 39.14], [-2.57, -6.4, 36.84], [-0.38, -6.2, 36.88], [-0.38, -6.2, 34.58], [-2.57, -6.4, 34.59], [-2.56, -6.39, 32.42], [-0.39, -6.2, 32.19], [1.97, -8.15, 43.61], [-0.21, -8.35, 43.85], [-0.22, -8.35, 41.43], [1.97, -8.16, 41.43], [1.97, -8.16, 39.14], [-0.22, -8.35, 39.14], [-0.22, -8.35, 36.84], [1.97, -8.16, 36.87], [1.97, -8.16, 34.56], [-0.22, -8.35, 34.56], [-0.22, -8.35, 32.37], [1.97, -8.15, 32.16], [-4.75, -6.59, 43.61], [8.19, -3.27, 43.85], [8.19, -3.27, 41.43], [-4.75, -6.59, 41.43], [-4.75, -6.59, 39.14], [8.19, -3.27, 39.14], [8.18, -3.27, 36.84], [-4.75, -6.59, 36.87], [-4.76, -6.59, 34.57], [8.18, -3.27, 34.56], [8.19, -3.27, 32.37], [-4.75, -6.59, 32.17]], "largest_force_eV_per_A": 0.048}, "notes_on_the_results": {"warnings": ["KAuO₂'s bare levels, and so the dipole, are those of its partly filled plane, and may be far from a real surface's. So may the line-up, where the crystals hardly bond."]}, "run_times": ["structure search with the learned potential PET-MAD and D3 (236 atoms): 458 s on 16 vCPUs (Intel Xeon).", "r²SCAN+rVV10 potentials and edges of a bulk crystal in our DFT code (4 atoms): 5 s on 16 vCPUs (AMD EPYC).", "HSE06 band edges of a bulk crystal in our DFT code (4 atoms): 8 s on 16 vCPUs (Intel Xeon).", "r²SCAN+rVV10 relaxation of a slab in our DFT code, 3 runs (108 to 236 atoms): 63 to 1,127 s each on 16 vCPUs (AMD EPYC).", "r²SCAN+rVV10 single point of a slab in our DFT code (236 atoms): 692 s on 60 vCPUs (Intel Xeon).", "r²SCAN+rVV10 single point of a slab in our DFT code (128 atoms): 97 s on 16 vCPUs (AMD EPYC).", "r²SCAN+rVV10 single point of a slab in our DFT code (108 atoms): 1,503 s on 16 vCPUs (AMD EPYC)."]}